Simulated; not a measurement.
{"reaction": "Ga(CH3)2(OH) + H2O → Ga(CH3)(OH)2 + CH4", "what": "Protolysis in the gas: the OH of H2O takes the place of CH3 on Ga, and that leaves with its H.", "about": "One reaction of two uncharged molecules in the gas. The first is a precursor for atomic layer or chemical vapour deposition, a fragment of one or the product of its earlier exchanges, and the other a co-reactant, etchant, by-product or radical that it may meet. Such reactions run where doses overlap, and are only analogues of those on a surface. The reaction was listed by rule, so the same pair may react faster in another way, and its molecules may never have been made. Each is taken as a monomer, though some, such as BH3 and many of Al's, dimerise. Formulas show which atoms are joined, and no multiple bonds.", "method": {"program": "PySCF 2.15.1, in Gaussian basis sets with density fitting. Elements beyond Kr have scalar-relativistic core potentials, and lighter ones no relativity.", "search": "The learned potential OrbMol-v2 searched each molecule's shapes, conformers and spins. It sought the path from random guesses with the bonds half made, and by drawing the free molecules together, and followed each saddle down on both sides. Isomers of one complex are taken to interconvert freely.", "structures": "The lowest few forms of each molecule and the lowest path's saddles were relaxed in ωB97X-D3(BJ), in def2-TZVP with def2-SVP on C and H. So were that path's intermediates, and the reactants' complex and the deepest one where the potential binds them by over 34 kJ/mol, in one whole spin. That functional also gave the harmonic vibrations (by finite differences), the dipoles, the Mayer bond orders and the Hirshfeld charges, whose free atoms are spherical, spin-restricted Hartree–Fock ones.", "energies": "Single points on those structures in def2-TZVPD, with no counterpoise correction. ωB97M-V is the main method, and each molecule has the spin that is lowest in it. Open shells are unrestricted, and so is a singlet saddle, pair's complex or molecule with a partly filled d shell, where ωB97X-D3(BJ) finds that lower. Those states were tested for stability only in that functional, from which the others start. The d⁰ molecules of Cr, Ru and Os were tested too, unless a doubt says otherwise, but are taken as open shells only where all four functionals prefer that by 8 kJ/mol or more, since exact exchange favours it. Other singlet molecules are restricted and untested. r²SCAN has no exact exchange, and usually puts barriers too low. Spin–orbit coupling is left out, but for the levels of free O, OH and halogen atoms, which are from separate first-order PBE0 runs in our DFT code.", "CCSD(T)": "On restricted Hartree–Fock orbitals with a frozen core, in def2-TZVPP, plus MP2's change on going to def2-QZVPP. It isn't extrapolated to a complete basis. Transition metals' outer s and p shells, and the d shells of Ga to Br and In to I, are correlated in these valence bases with no counterpoise correction, which overbinds their saddles and complexes (by up to 26 kJ/mol, or 39%, in a few tests in MP2).", "thermal_terms": "Ideal gases at 1 bar, of rigid rotors with unscaled harmonic vibrations, each in one conformer. The entropy of modes under about 100 cm⁻¹ is damped by Grimme's formula. All the methods share these terms.", "rates": "Transition-state theory from the free reactants over each saddle, with Eckart's tunnelling. That is in series with their meeting, as hard spheres 5 Å across, and with the products' parting, by detailed balance with such a meeting (or for a single product, with its falling apart at kT/h). They're forward rates, in the limit of high pressure, with any complex in a steady state. An error of 10 kJ/mol changes one eightfold at 300 °C. The shared entropies' error can be tenfold too, and isn't in the spread."}, "known_errors": ["Against measurements on small molecules, ωB97M-V missed three of our five marks. Its reaction enthalpies are off by 7 kJ/mol on average (8%) in 27 cases with no transition metal, which passed, and by 20 (24%) in 14 with one, which missed. Its 16 rates of abstraction are off threefold on average, which passed. Its 12 other rates are off twentyfold, and their changes between like cases by 106%, which missed. The worst are its only two of transition metals: Ti(NMe2)4 with NH3 is ten million times too slow, for no known reason, and Fe(CO)4 with H2, which changes spin, 20,000 times too fast. Its 20 activation energies are off by 7 kJ/mol (42%), which missed. In that order CCSD(T), which lacks that Ti case, is off by 6%, 16%, elevenfold, eightfold and 21%. Four more cases have no calculated rate. Nearly all the rates are of silanes and germanes, and none is of Mo, W, Ru, Rh or Ir, nor of an exchange between centres, a silylation, an addition to an oxo or a transfer of O.", "In 47 random cases with a rate, most of them small, a separate search from other random starts gave one over ten times higher in 1 (2%), by 300,000 times, and over ten times lower in 2.", "DFT refines only the potential's lowest saddle for a stage, unless that fails. "], "molecules": {"Ga(CH3)2(OH)": {"spin": "singlet", "reacting_bonds": ["Ga–C 1.95 Å, order 1.06"], "charges_e": ["Ga +0.56"], "dipole_D": 1.94, "symmetry_number": 1}, "H2O": {"spin": "singlet", "reacting_bonds": ["H–O 0.96 Å, order 1.00"], "dipole_D": 2.05, "symmetry_number": 2}, "Ga(CH3)(OH)2": {"spin": "singlet", "reacting_bonds": ["Ga–O 1.79 Å, order 1.10"], "charges_e": ["Ga +0.61"], "dipole_D": 2.34, "symmetry_number": 1}, "CH4": {"spin": "singlet", "reacting_bonds": ["H–C 1.10 Å, order 1.00"], "dipole_D": 0.0, "symmetry_number": 12}}, "reaction_enthalpy_at_298_K_kJ_mol": {"ωB97M-V": -74.9, "PW6B95-D3(BJ)": -78.2, "PBE0-D3(BJ)": -71.8, "r²SCAN-D4": -80.9, "CCSD(T)": -75.2, "range": "9.1 kJ/mol, 12% of their mean size", "signs": "agree"}, "of_which_zero_point_kJ_mol": 4.2, "reaction_entropy_at_298_K_J_mol_K": -17.6, "ωB97M-V_reaction_free_energy_at_1_bar_kJ_mol": {"100 °C": -68.7, "200 °C": -67.3, "300 °C": -65.8, "400 °C": -64.4}, "paths": [{"whole_spin": "singlet", "tries": 264, "path": "The lowest found. A lower one may exist.", "stages": [{"saddle_between": "the reactants' complex and the products' complex, by descents in DFT", "imaginary_mode_cm-1": "1399i", "enthalpy_over_the_free_reactants_at_298_K_kJ_mol": {"ωB97M-V": 54.5, "PW6B95-D3(BJ)": 55.9, "PBE0-D3(BJ)": 46.3, "r²SCAN-D4": 34.7, "CCSD(T)": 57.2, "range": "22.5 kJ/mol, 45% of their mean size", "signs": "agree"}, "of_which_zero_point_kJ_mol": -1.6, "entropy_at_298_K_J_mol_K": -152.2, "parting": ["Ga–C 2.19 Å, order 0.57", "H–O 1.24 Å, order 0.44"], "forming": ["Ga–O 1.97 Å, order 0.62", "H–C 1.43 Å, order 0.43"], "other_bonds_between_the_two": ["Ga–H 1.85 Å, order 0.13"], "charge_on_the_first_reactants_atoms_e": 0.04, "structure_Å": "Ga 0.00 0.00 0.00; C 0.96 -0.75 1.52; H 0.31 -0.78 2.41; H 1.85 -0.15 1.77; H 1.28 -1.78 1.30; C 1.09 -0.17 -1.89; H 1.89 -0.91 -1.81; H 1.50 0.83 -1.66; H 0.79 -0.09 -2.95; O -0.87 1.59 -0.05; H -0.84 2.09 0.77; O -1.18 -1.19 -1.04; H -0.19 -0.77 -1.67; H -1.98 -0.74 -1.31"}], "lowest_complexes_found": [{"what": "the reactants' complex", "enthalpy_over_the_free_reactants_at_298_K_kJ_mol": {"ωB97M-V": -52.0, "PW6B95-D3(BJ)": -47.5, "PBE0-D3(BJ)": -50.1, "r²SCAN-D4": -55.3, "range": "7.8 kJ/mol, 15% of their mean size", "signs": "agree"}, "entropy_at_298_K_J_mol_K": -141.9, "parting": ["Ga–C 1.96 Å, order 1.05", "H–O 0.97 Å, order 0.96"], "forming": ["Ga–O 2.21 Å, order 0.33", "H–C 3.11 Å, order 0.00"], "charge_on_the_first_reactants_atoms_e": -0.14}]}], "rates": {"°C": [100, 200, 300, 400], "log10_rate_constant_cm3_per_molecule_and_s": {"ωB97M-V": [-21.3, -19.8, -18.7, -17.9], "PW6B95-D3(BJ)": [-21.5, -19.9, -18.8, -18.0], "PBE0-D3(BJ)": [-20.2, -18.9, -17.9, -17.2], "r²SCAN-D4": [-18.6, -17.6, -16.9, -16.3], "CCSD(T)": [-21.7, -20.1, -18.9, -18.1], "range": [3.1, 2.5, 2.0, 1.8]}, "ωB97M-V_log10_chance_per_collision": [-12.1, -10.6, -9.5, -8.7], "ωB97M-V_limited_at_300_°C_by": "a saddle", "ωB97M-V_tunnelling_factor_at_the_highest_saddle": [4.4, 2.3, 1.8, 1.5]}, "run_times": ["search over shapes, conformers and spins, with the learned potential OrbMol-v2, 4 runs (3 to 11 atoms): 9 to 23 s each on 4 vCPUs (AMD EPYC, Intel Xeon).", "ωB97X-D3(BJ) relaxations and vibrations, and single points in four functionals, in PySCF, 4 runs (3 to 11 atoms): 15 to 220 s each on 4 vCPUs (AMD EPYC).", "search for a reaction's path, with the learned potential OrbMol-v2, 2 runs (14 atoms): 306 to 495 s each on 16 vCPUs (AMD EPYC).", "ωB97X-D3(BJ) saddle search and vibrations, and single points in four functionals, in PySCF (14 atoms): 860 s on 8 vCPUs (Intel Xeon).", "ωB97X-D3(BJ) relaxation of a complex, its vibrations, and single points in four functionals, in PySCF (14 atoms): 355 s on 8 vCPUs (AMD EPYC).", "CCSD(T) in a triple-zeta basis, and MP2 in that and a quadruple-zeta one, in PySCF (14 atoms): 1,127 s on 16 vCPUs (AMD EPYC).", "CCSD(T) in a triple-zeta basis, and MP2 in that and a quadruple-zeta one, in PySCF, 2 runs (9 to 11 atoms): 194 to 388 s each on 8 vCPUs (AMD EPYC, Intel Xeon).", "CCSD(T) in a triple-zeta basis, and MP2 in that and a quadruple-zeta one, in PySCF, 2 runs (3 to 5 atoms): 5 to 7 s each on 4 vCPUs (AMD EPYC)."]}